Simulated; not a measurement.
{"title": "Native point defects in Al3Ta", "crystal": {"formula": "Al3Ta", "structure": "D022", "space group": "I4/mmm (139)", "r²SCAN conventional cell's edges in Å, and its angles": [3.835, 3.835, 8.504, 90.0, 90.0, 90.0]}, "method": "Plane-wave PAW DFT in our DFT code, in a periodic cell of 108 sites, at the perfect crystal's lattice at 0 K, with no spin–orbit coupling or zero-point energy. The learned potential PET-MAD proposed the starting structures, and gives none of the values. Structures and vibrations are r²SCAN's, without spin, with 0.25 eV of Gaussian smearing and k-points about 0.25 Å⁻¹ apart. Energies are single points on an interpolated mesh that is three times as fine, extrapolated from 0.15 eV of smearing to none, each with a search for lower electronic and magnetic states at 0.39 Å⁻¹. PBEsol and RPBE take those structures, scaled to their own volumes of the crystal. The smooth cutoff's middle is 360 eV in r²SCAN and 360 eV in the others. Each energy is corrected to zero pressure, by r²SCAN's stress and bulk modulus. The vibrations of 3 higher forms were run separately, in 8 minutes on an H100, and aren't among its listed runs.", "lab_check": "This method missed its lab check. The main method differed from the measured values of 12 energies of vacancies' formation and migration by 12% on average; 5 elements' activation energies of self-diffusion by 3% on average; 5 elements' diffusion coefficients at high temperatures by a factor of 6.9 on average (all too low); 7 tracers' activation energies in compounds by 27% on average (5 too high); and 4 tracers' diffusion coefficients in compounds by a factor of 110 on average (all too low). Those are in Al, Co, Cu, Mo, MoSi2, Ni2Si, Ni3Al, NiAl, TiAl and W, and we found no firm value for Ru, Rh or Ir. Only the compounds' tracers were outside our limits. Compounds were taken as exactly stoichiometric, though a slight excess of one element can move their energies by more than these misses.", "our_tests": "In r²SCAN, in five or six crystals of high symmetry, cells of over twice the size moved 24 single defects' formation energies by 2% on average (0.13 eV at most), and 10 vacancies' barriers by 2% (0.08 eV). One of those cells' 9 searches for an interstitial missed its lowest form, by 0.2 eV. Denser k-points moved such energies by under 1% on average, and prefactors by up to threefold. A second search, on another potential, repeated 20 of 20 defects' barriers, and VASP's single points differed on 13 by under 1% on average (0.04 eV at most). A search can still miss a lower form or route. ", "about": "Defects are dilute and in equilibrium, which a real film may be far from at 400 °C or less. All methods take their entropies from r²SCAN's classical harmonic vibrations, with any under 1.0 THz raised to that, and with an even thermal expansion to first order. Electrons' and spins' entropies are left out. A compound's formation energies are effective ones: the slope of the Arrhenius plot of a defect's number at 300 °C, at a fixed composition, which is about zero for the defect that holds an excess. An excess of either element is held in solution, though a real crystal may shed it as another phase. Lengths are in Å, volumes in Å³, charges in e and moments in μB. Bader charges are rough, and are left out where the program found their basins unstable.", "search": "Each unlike site's vacancy or antisite was shaken, and an extra atom was tried in the holes and as dumbbells. DFT relaxed the lowest few of each. A compound's vacancy may fall lower by taking in an atom of the other element, which isn't sought here. ", "supercell": [[-11.5058, 0.0, 0.0], [0.0, 11.5058, 0.0], [5.7529, -5.7529, -12.7565]], "perfect crystal, in r²SCAN": {"Al": {"mean Bader charge": 0.44, "mean Bader volume": 12.77}, "Ta": {"mean Bader charge": -1.31, "mean Bader volume": 24.3}}, "sets of far-apart defects that keep the composition, eV": {"the vacancies of one formula unit": {"r²SCAN": 6.45, "PBEsol": 6.08, "RPBE": 5.19}, "one antisite of each kind": {"r²SCAN": 3.92, "PBEsol": 3.52, "RPBE": 3.33}, "Al's vacancy and interstitial": {"r²SCAN": 5.8, "PBEsol": 5.68, "RPBE": 5.27}, "Ta's vacancy and interstitial": {"r²SCAN": 8.64, "PBEsol": 8.09, "RPBE": 7.58}}, "defects": [{"defect": "Al vacancy", "stoichiometric": {"effective formation energy, eV": {"r²SCAN": 1.68, "PBEsol": 1.6, "RPBE": 1.34}, "log10 of its share of the sites at 400 °C": {"r²SCAN": -12.7, "PBEsol": -12.1, "RPBE": -10.2}}, "0.2 at.% more Al": {"effective formation energy, eV": {"r²SCAN": 2.15, "PBEsol": 2.03, "RPBE": 1.73}, "log10 of its share of the sites at 400 °C": {"r²SCAN": -15.2, "PBEsol": -14.3, "RPBE": -12.0}}, "0.2 at.% more Ta": {"effective formation energy, eV": {"r²SCAN": 1.33, "PBEsol": 1.27, "RPBE": 1.05}, "log10 of its share of the sites at 400 °C": {"r²SCAN": -10.8, "PBEsol": -10.4, "RPBE": -8.8}}, "r²SCAN relaxation volume": -2.8, "in r²SCAN": {"parts": [{"part": "Al vacancy", "site's multiplicity and symmetry": "2, 4/mmm", "neighbours": {"Ta": "4 at 2.75", "Al": "8 at 2.80"}, "neighbours in the perfect cell": {"Ta": "4 at 2.71", "Al": "8 at 2.86"}, "neighbours' mean Bader charges": {"Ta": -1.15, "Al": 0.33}}]}, "structure": {"elements, in order": "Al80Ta27", "positions": [[-1.9478, 7.6705, -6.3146], [-3.835, -1.9475, -6.3145], [-0.0309, 7.6698, -4.2524], [1.9178, 7.6704, -6.3746], [-0.0035, -1.9227, -6.3716], [-7.6398, 7.6712, -4.2525], [-5.7225, 7.6705, -6.3144], [-7.6671, -1.9225, -6.3718], [-5.749, 9.5846, -0.0354], [-3.8351, 9.5572, -2.1898], [-5.7477, -0.0033, -2.1324], [-3.8351, -0.0307, -4.252], [-1.9223, -0.0032, -6.3718], [-3.8352, 1.9176, -6.3749], [-1.9214, 9.5843, -0.0366], [-0.0032, 9.5834, -2.1324], [-1.9226, -0.0031, -2.1324], [-0.0018, -0.0013, -4.2523], [1.9176, -0.0013, -6.379], [-0.0012, 1.9178, -6.379], [-9.5882, 9.5878, -0.0048], [-7.6674, 9.5836, -2.1324], [-9.5884, -0.0011, -2.1251], [-7.6692, -0.0019, -4.2521], [-5.7479, -0.0031, -6.3719], [-7.6694, 1.9175, -6.3791], [-1.9211, 5.7564, -8.4685], [-0.0015, 5.7512, -10.6304], [-1.9171, -3.8354, -10.6226], [-5.7525, 1.9177, -0.0044], [-3.8352, 1.9179, -2.1297], [-5.7479, 3.8384, -2.1325], [-3.8358, 3.866, -4.2528], [-1.9225, 3.8386, -6.372], [-3.8355, 5.7829, -6.315], [1.9179, 5.7533, -8.4997], [3.8369, 5.7511, -10.6304], [1.9177, -3.8352, -10.6305], [-1.918, 1.9177, -0.0046], [-0.0013, 1.9178, -2.1252], [-1.9228, 3.8388, -2.1325], [-0.0018, 3.8376, -4.2519], [1.9177, 3.8366, -6.3789], [-0.0031, 5.7578, -6.3719], [-5.7492, 5.7563, -8.4691], [-3.8352, 5.7524, -10.6225], [-5.7532, -3.8352, -10.6225], [-9.5881, 1.9174, 0.0057], [-7.6692, 1.9175, -2.1252], [-9.5881, 3.8363, -2.125], [-7.6686, 3.837, -4.2525], [-5.748, 3.8382, -6.3722], [-7.6668, 5.7577, -6.3717], [-1.9212, -1.9214, -8.4688], [-0.0016, -1.9161, -10.6304], [-1.9157, -0.0016, -10.6305], [-5.7493, 5.7564, -0.0354], [-3.8354, 5.7835, -2.1904], [-5.7233, 7.6706, -2.1897], [1.9176, -1.9182, -8.4995], [3.8368, -1.9161, -10.6305], [1.9175, -0.0006, -10.6382], [-1.9212, 5.7563, -0.0351], [-0.0031, 5.7577, -2.1324], [-1.9471, 7.6703, -2.1895], [-5.7489, -1.9213, -8.4685], [-3.8351, -1.9173, -10.6226], [-5.7544, -0.0018, -10.6304], [-9.5881, 5.7533, -0.0048], [-7.6673, 5.7576, -2.1324], [-9.5882, 7.6706, -2.1296], [-1.9176, 1.9176, -8.4999], [-0.0002, 1.9176, -10.6383], [-1.9158, 3.837, -10.6306], [1.9177, 1.9174, -8.51], [3.8356, 1.9175, -10.6384], [1.9179, 3.8356, -10.6384], [-5.7525, 1.9174, -8.5001], [-3.8352, 1.9176, -10.6307], [-5.7547, 3.8368, -10.6308], [-3.835, -3.8355, -8.4864], [0.0012, -3.8354, -8.5044], [3.8344, -3.8352, -8.5044], [-5.78, -1.8898, -4.2521], [-3.835, 0.0011, -8.5045], [-1.89, -1.8904, -4.252], [0.0007, 0.0005, -8.508], [1.9171, -1.925, -4.2521], [3.8347, 0.0003, -8.5081], [-7.6711, 0.0006, 0.0038], [-5.7456, 1.9176, -4.2522], [-3.8352, 3.8339, -8.5049], [-3.8352, 0.0011, 0.0001], [-1.925, 1.918, -4.2522], [0.0009, 3.8346, -8.5081], [0.0005, 0.0006, 0.0039], [1.9176, 1.9179, -4.252], [3.8346, 3.8344, -8.5081], [-7.6712, 3.8346, 0.0038], [-5.7804, 5.7259, -4.2524], [-3.8353, 3.8341, -0.0002], [-1.8908, 5.7255, -4.2523], [0.0008, 3.8346, 0.0039], [1.918, 5.7603, -4.252], [-7.6715, 7.6706, -0.0001], [-3.8352, 7.6703, -0.0179], [0.001, 7.6703, 0.0]]}}, {"defect": "Al vacancy", "stoichiometric": {"effective formation energy, eV": {"r²SCAN": 2.2, "PBEsol": 2.05, "RPBE": 1.81}, "log10 of its share of the sites at 400 °C": {"r²SCAN": -15.6, "PBEsol": -14.5, "RPBE": -12.8}}, "0.2 at.% more Al": {"effective formation energy, eV": {"r²SCAN": 2.67, "PBEsol": 2.48, "RPBE": 2.2}, "log10 of its share of the sites at 400 °C": {"r²SCAN": -18.1, "PBEsol": -16.7, "RPBE": -14.6}}, "0.2 at.% more Ta": {"effective formation energy, eV": {"r²SCAN": 1.84, "PBEsol": 1.73, "RPBE": 1.52}, "log10 of its share of the sites at 400 °C": {"r²SCAN": -13.8, "PBEsol": -12.9, "RPBE": -11.4}}, "r²SCAN relaxation volume": -2.1, "in r²SCAN": {"parts": [{"part": "Al vacancy", "site's multiplicity and symmetry": "4, -4m2", "neighbours": {"Al": "4 at 2.57, 4 at 2.76", "Ta": "4 at 2.93"}, "neighbours in the perfect cell": {"Al": "4 at 2.71, 4 at 2.86", "Ta": "4 at 2.86"}, "neighbours' mean Bader charges": {"Al": 0.39, "Ta": -1.31}}]}}, {"defect": "Ta vacancy", "stoichiometric": {"effective formation energy, eV": {"r²SCAN": 1.41, "PBEsol": 1.29, "RPBE": 1.16}, "log10 of its share of the sites at 400 °C": {"r²SCAN": -10.0, "PBEsol": -9.1, "RPBE": -8.1}}, "0.2 at.% more Al": {"effective formation energy, eV": {"r²SCAN": 0.0, "PBEsol": 0.0, "RPBE": 0.0}, "log10 of its share of the sites at 400 °C": {"r²SCAN": -2.6, "PBEsol": -2.6, "RPBE": -2.6}}, "0.2 at.% more Ta": {"effective formation energy, eV": {"r²SCAN": 2.47, "PBEsol": 2.26, "RPBE": 2.03}, "log10 of its share of the sites at 400 °C": {"r²SCAN": -15.6, "PBEsol": -14.1, "RPBE": -12.3}}, "r²SCAN relaxation volume": -2.2, "in r²SCAN": {"parts": [{"part": "Ta vacancy", "neighbours": {"Al": "4 at 2.60, 8 at 2.88"}, "neighbours in the perfect cell": {"Al": "4 at 2.71, 8 at 2.86"}, "neighbours' mean Bader charges": {"Al": 0.26}}]}, "structure": {"elements, in order": "Al81Ta26", "positions": [[-3.8353, 7.6705, -4.3235], [-1.9026, 7.6705, -6.3691], [-3.8352, -1.9027, -6.3692], [0.0017, 7.6705, -4.2655], [1.9177, 7.6705, -6.3657], [-0.0003, -1.9102, -6.388], [-7.6722, 7.6705, -4.2654], [-5.7679, 7.6706, -6.369], [-7.6701, -1.9102, -6.3881], [-5.7547, 9.5899, 0.001], [-3.8353, 9.5845, -2.1269], [-5.7495, 0.0033, -2.1261], [-3.8353, 0.0017, -4.2655], [-1.9101, -0.0004, -6.3881], [-3.8352, 1.9177, -6.3657], [-1.9159, 9.5899, 0.001], [0.0033, 9.5847, -2.1261], [-1.921, 0.0033, -2.1261], [-0.0017, -0.0018, -4.2532], [1.9177, -0.0009, -6.3794], [-0.0008, 1.9176, -6.3794], [-9.5881, 9.5864, 0.0133], [-7.6739, 9.5848, -2.1261], [-9.5882, 0.0036, -2.1253], [-7.6687, -0.0018, -4.2532], [-5.7603, -0.0004, -6.3881], [-7.6695, 1.9176, -6.3794], [-1.9992, 5.8346, -8.5043], [-0.0003, 5.7453, -10.6206], [-1.9026, -3.8354, -10.6395], [-5.7512, 1.9176, 0.0134], [-3.8352, 1.9176, -2.1261], [-5.7496, 3.8318, -2.126], [-3.8352, 3.8335, -4.2654], [-1.9101, 3.8357, -6.388], [-3.8352, 5.7378, -6.3691], [1.9178, 5.7466, -8.5043], [3.8357, 5.7454, -10.6206], [1.9177, -3.8353, -10.643], [-1.9193, 1.9176, 0.0133], [0.0037, 1.9176, -2.1253], [-1.921, 3.8319, -2.1261], [-0.0018, 3.837, -4.2532], [1.9177, 3.8361, -6.3794], [-0.0003, 5.7454, -6.388], [-5.6712, 5.8346, -8.5044], [-3.8352, 5.7378, -10.6397], [-5.7678, -3.8353, -10.6396], [-9.5881, 1.9176, 0.0716], [-7.6742, 1.9176, -2.1252], [-9.5882, 3.8315, -2.1252], [-7.6688, 3.837, -4.2531], [-5.7603, 3.8357, -6.388], [-7.6701, 5.7454, -6.388], [-1.9992, -1.9994, -8.5044], [-0.0003, -1.9102, -10.6206], [-1.91, -0.0003, -10.6206], [-5.7546, 5.7511, 0.0011], [-3.8353, 5.7565, -2.1269], [-5.7492, 7.6705, -2.1268], [1.9176, -1.9113, -8.5044], [3.8358, -1.9101, -10.6207], [1.9177, -0.0009, -10.6293], [-1.9158, 5.7511, 0.001], [0.0034, 5.7562, -2.1261], [-1.9213, 7.6705, -2.1269], [-5.6711, -1.9992, -8.5044], [-3.8351, -1.9026, -10.6395], [-5.7603, -0.0004, -10.6207], [-9.5881, 5.7546, 0.0134], [-7.6739, 5.7562, -2.126], [-9.5881, 7.6705, -2.126], [-1.9113, 1.9177, -8.5042], [-0.0008, 1.9177, -10.6292], [-1.9101, 3.8357, -10.6206], [1.9178, 1.9176, -8.5043], [3.8362, 1.9176, -10.6293], [1.9177, 3.8361, -10.6293], [-5.759, 1.9175, -8.5043], [-3.8352, 1.9176, -10.643], [-5.7603, 3.8357, -10.6206], [-0.0057, -3.8353, -8.5043], [3.8413, -3.8352, -8.5043], [-5.7486, -1.922, -4.2612], [-3.8351, -0.0058, -8.5044], [-1.9219, -1.922, -4.2613], [-0.0074, -0.0074, -8.5043], [1.9177, -1.9147, -4.2463], [3.8429, -0.0075, -8.5044], [-7.6748, 0.0043, 0.0091], [-5.7559, 1.9176, -4.2463], [-3.8352, 3.8412, -8.5043], [-3.8352, -0.003, -0.0059], [-1.9146, 1.9176, -4.2463], [-0.0073, 3.8428, -8.5043], [0.0043, 0.0043, 0.0091], [1.9176, 1.9176, -4.2482], [3.8429, 3.8427, -8.5043], [-7.6748, 3.8309, 0.0092], [-5.7486, 5.7571, -4.2612], [-3.8352, 3.8382, -0.0059], [-1.922, 5.7572, -4.2613], [0.0043, 3.8309, 0.0091], [1.9176, 5.7498, -4.2462], [-7.6675, 7.6705, -0.0059], [-3.8352, 7.6705, -0.0039], [-0.003, 7.6705, -0.0059]]}}, {"defect": "Al on Ta's site", "stoichiometric": {"effective formation energy, eV": {"r²SCAN": 2.51, "PBEsol": 2.23, "RPBE": 2.17}, "log10 of its share of the sites at 400 °C": {"r²SCAN": -16.8, "PBEsol": -14.7, "RPBE": -14.3}}, "0.2 at.% more Al": {"effective formation energy, eV": {"r²SCAN": 0.63, "PBEsol": 0.51, "RPBE": 0.63}, "log10 of its share of the sites at 400 °C": {"r²SCAN": -6.9, "PBEsol": -6.0, "RPBE": -6.8}}, "0.2 at.% more Ta": {"effective formation energy, eV": {"r²SCAN": 3.92, "PBEsol": 3.53, "RPBE": 3.33}, "log10 of its share of the sites at 400 °C": {"r²SCAN": -24.2, "PBEsol": -21.3, "RPBE": -19.8}}, "r²SCAN relaxation volume": 3.6, "in r²SCAN": {"parts": [{"part": "Al on Ta's site", "neighbours": {"Al": "4 at 2.73, 8 at 2.88"}, "Bader charge": 0.12, "Bader volume": 15.6}]}, "structure": {"elements, in order": "Al82Ta26", "positions": [[-3.8353, 7.6706, -4.282], [-1.8775, 7.6706, -6.3905], [-3.8353, -1.8768, -6.3892], [0.0063, 7.6705, -4.2591], [1.9178, 7.6704, -6.3649], [0.0126, -1.9032, -6.3837], [-7.6769, 7.6705, -4.2582], [-5.7936, 7.6707, -6.3891], [-7.6832, -1.903, -6.3835], [-5.7535, 9.5888, -0.0055], [-3.8352, 9.5847, -2.1342], [-5.7513, 0.0015, -2.1259], [-3.8351, 0.0064, -4.2583], [-1.9028, 0.0125, -6.3837], [-3.835, 1.9177, -6.365], [-1.9167, 9.5887, -0.0056], [0.0016, 9.5866, -2.126], [-1.9189, 0.0014, -2.126], [-0.0006, -0.0008, -4.2465], [1.9176, 0.0079, -6.3701], [0.0077, 1.9177, -6.3701], [-9.5879, 9.5818, 0.007], [-7.6719, 9.5867, -2.1259], [-9.5881, 0.0033, -2.1178], [-7.6698, -0.0006, -4.2464], [-5.7674, 0.0127, -6.3835], [-7.6784, 1.9177, -6.3701], [-1.9072, 5.7427, -8.5044], [0.0126, 5.7382, -10.6249], [-1.8774, -3.8353, -10.6182], [-5.7465, 1.9175, 0.0071], [-3.8352, 1.9176, -2.126], [-5.7512, 3.8336, -2.126], [-3.8351, 3.829, -4.2589], [-1.9029, 3.8231, -6.3839], [-3.8353, 5.7127, -6.3905], [1.9178, 5.739, -8.5043], [3.8229, 5.738, -10.625], [1.9177, -3.8355, -10.6436], [-1.9238, 1.9175, 0.0059], [0.0036, 1.9176, -2.1179], [-1.9191, 3.8338, -2.1262], [-0.0007, 3.8361, -4.2465], [1.9176, 3.8276, -6.3701], [0.0124, 5.7383, -6.3837], [-5.7642, 5.7402, -8.5044], [-3.8352, 5.7127, -10.6183], [-5.7936, -3.8352, -10.6195], [-9.5881, 1.9176, 0.0298], [-7.6738, 1.9175, -2.1178], [-9.5881, 3.8317, -2.1179], [-7.6697, 3.8359, -4.2464], [-5.7672, 3.8227, -6.3837], [-7.6828, 5.7381, -6.3836], [-1.9052, -1.9067, -8.5043], [0.0126, -1.9032, -10.625], [-1.9027, 0.0123, -10.625], [-5.7534, 5.752, -0.0056], [-3.8352, 5.7563, -2.1343], [-5.7493, 7.6706, -2.1341], [1.9178, -1.904, -8.5043], [3.8229, -1.9031, -10.6252], [1.9177, 0.0078, -10.6386], [-1.9169, 5.7522, -0.0058], [0.0016, 5.7545, -2.1262], [-1.9209, 7.6705, -2.1343], [-5.7663, -1.9038, -8.5042], [-3.8352, -1.8769, -10.6194], [-5.7674, 0.0125, -10.6253], [-9.5879, 5.7592, 0.006], [-7.6719, 5.7543, -2.126], [-9.5881, 7.6706, -2.126], [-1.9036, 1.9176, -8.5044], [0.0079, 1.9176, -10.6386], [-1.9028, 3.8228, -10.6249], [1.9174, 1.9178, -8.5044], [3.8275, 1.9177, -10.6386], [1.9177, 3.8275, -10.6385], [-5.7664, 1.9174, -8.5045], [-3.8349, 1.9175, -10.6438], [-5.7673, 3.8225, -10.625], [-3.84, -3.8314, -8.5043], [0.0211, -3.8356, -8.5043], [3.8152, -3.8355, -8.5043], [-5.7488, -1.9217, -4.2777], [-3.8348, 0.0203, -8.5044], [-1.9218, -1.9219, -4.2779], [0.0135, 0.0133, -8.5043], [1.9177, -1.9122, -4.2426], [3.8215, 0.0138, -8.5044], [-7.6747, 0.0043, 0.0259], [-5.7582, 1.9176, -4.2427], [-3.8349, 3.8144, -8.5044], [-3.8351, -0.0055, -0.0095], [-1.9121, 1.9176, -4.2427], [0.0131, 3.8223, -8.5043], [0.0044, 0.0041, 0.0258], [1.9176, 1.9176, -4.2321], [3.8221, 3.8217, -8.5043], [-7.6746, 3.8308, 0.0258], [-5.7486, 5.7571, -4.2779], [-3.8351, 3.8405, -0.0094], [-1.922, 5.7573, -4.278], [0.0043, 3.831, 0.0257], [1.9177, 5.7475, -4.2427], [-7.6649, 7.6704, -0.0095], [-3.8352, 7.6705, -0.0201], [-0.0052, 7.6704, -0.0095]]}}, {"defect": "Ta on Al's site", "stoichiometric": {"effective formation energy, eV": {"r²SCAN": 1.41, "PBEsol": 1.29, "RPBE": 1.16}, "log10 of its share of the sites at 400 °C": {"r²SCAN": -10.1, "PBEsol": -9.3, "RPBE": -8.3}}, "0.2 at.% more Al": {"effective formation energy, eV": {"r²SCAN": 3.29, "PBEsol": 3.02, "RPBE": 2.71}, "log10 of its share of the sites at 400 °C": {"r²SCAN": -20.0, "PBEsol": -18.0, "RPBE": -15.7}}, "0.2 at.% more Ta": {"effective formation energy, eV": {"r²SCAN": 0.0, "PBEsol": 0.0, "RPBE": 0.0}, "log10 of its share of the sites at 400 °C": {"r²SCAN": -2.7, "PBEsol": -2.7, "RPBE": -2.7}}, "r²SCAN relaxation volume": 5.6, "in r²SCAN": {"parts": [{"part": "Ta on Al's site", "site's multiplicity and symmetry": "2, 4/mmm", "neighbours": {"Ta": "4 at 2.78", "Al": "8 at 2.86"}, "Bader charge": -0.09, "Bader volume": 18.6}]}, "structure": {"elements, in order": "Al80Ta28", "positions": [[-1.8896, 7.6705, -6.3531], [-3.8352, -1.8896, -6.353], [0.0022, 7.6704, -4.2517], [1.9175, 7.6705, -6.3747], [0.0128, -1.9051, -6.38], [-7.6728, 7.6704, -4.2524], [-5.7807, 7.6705, -6.3532], [-7.6833, -1.9051, -6.38], [-5.7558, 9.5911, -0.0125], [-3.8354, 9.6158, -2.1512], [-5.7655, 0.0128, -2.1242], [-3.8353, 0.0023, -4.2509], [-1.9052, 0.0128, -6.3799], [-3.8353, 1.9174, -6.3747], [-1.9146, 9.5911, -0.0136], [0.0129, 9.6007, -2.1244], [-1.9049, 0.0129, -2.1243], [0.0204, 0.0204, -4.2525], [1.9177, 0.0083, -6.3889], [0.0084, 1.9176, -6.389], [-9.5881, 9.59, 0.0004], [-7.6832, 9.6006, -2.1244], [-9.5881, 0.0083, -2.1154], [-7.6908, 0.0204, -4.2521], [-5.7654, 0.0128, -6.3799], [-7.6788, 1.9175, -6.3889], [-1.9146, 5.7499, -8.4912], [-0.0008, 5.752, -10.6304], [-1.9195, -3.8353, -10.6161], [-5.7548, 1.9177, 0.001], [-3.8353, 1.918, -2.1296], [-5.7654, 3.8224, -2.1244], [-3.8352, 3.8332, -4.2535], [-1.9049, 3.8225, -6.3801], [-3.8353, 5.725, -6.3534], [1.9176, 5.751, -8.5048], [3.8361, 5.752, -10.6305], [1.9177, -3.8354, -10.6304], [-1.9157, 1.9176, 0.0007], [0.0083, 1.9177, -2.1154], [-1.9051, 3.8225, -2.1244], [0.0205, 3.8149, -4.2523], [1.9177, 3.8269, -6.3889], [0.0129, 5.7404, -6.38], [-5.7559, 5.7499, -8.4916], [-3.8352, 5.7547, -10.6161], [-5.751, -3.8353, -10.6161], [-9.5881, 1.9176, 0.0146], [-7.6787, 1.9177, -2.1154], [-9.5881, 3.827, -2.1154], [-7.6909, 3.8149, -4.2523], [-5.7655, 3.8224, -6.3801], [-7.6832, 5.7404, -6.38], [-1.9147, -1.9146, -8.4914], [-0.0008, -1.9168, -10.6305], [-1.9168, -0.0008, -10.6305], [-5.7558, 5.7499, -0.013], [-3.8352, 5.7247, -2.1512], [-5.7807, 7.6703, -2.1511], [1.9176, -1.9158, -8.5049], [3.836, -1.9169, -10.6304], [1.9176, 0.0018, -10.6448], [-1.9146, 5.7499, -0.0123], [0.0128, 5.7402, -2.1242], [-1.8898, 7.6705, -2.1511], [-5.7559, -1.9147, -8.4916], [-3.8352, -1.9195, -10.6161], [-5.7537, -0.0008, -10.6304], [-9.5881, 5.751, 0.0007], [-7.6833, 5.7403, -2.1243], [-9.5881, 7.6704, -2.1295], [-1.9157, 1.9176, -8.5049], [0.0019, 1.9176, -10.6448], [-1.9169, 3.836, -10.6304], [1.9177, 1.9176, -8.519], [3.8334, 1.9178, -10.6448], [1.9178, 3.8335, -10.6448], [-5.7548, 1.9176, -8.505], [-3.8352, 1.9177, -10.6304], [-5.7537, 3.8361, -10.6305], [-3.8352, -3.8353, -8.4659], [-0.0021, -3.8353, -8.4987], [3.8373, -3.8353, -8.4987], [-5.8038, -1.8667, -4.2522], [-3.8353, -0.0021, -8.4987], [-1.8666, -1.8665, -4.2522], [0.0049, 0.0049, -8.5194], [1.9177, -1.9153, -4.2522], [3.8304, 0.0049, -8.5194], [-7.6753, 0.0049, 0.0151], [-5.7552, 1.9177, -4.2521], [-3.8352, 3.8372, -8.4987], [-3.8353, -0.0021, -0.0056], [-1.9153, 1.9177, -4.2522], [0.0049, 3.8303, -8.5194], [0.0049, 0.0049, 0.015], [1.9177, 1.9176, -4.2522], [3.8304, 3.8303, -8.5194], [-7.6754, 3.8304, 0.0151], [-5.804, 5.7018, -4.2522], [-3.8352, 3.8373, -0.0056], [-1.8664, 5.7018, -4.2522], [0.0049, 3.8303, 0.0152], [1.9176, 5.7505, -4.2521], [-7.6684, 7.6705, -0.0056], [-3.8352, 7.6705, -0.0384], [-0.002, 7.6705, -0.0056], [-3.8351, 7.6703, -4.2521]]}}, {"defect": "Ta on Al's site", "stoichiometric": {"effective formation energy, eV": {"r²SCAN": 1.85, "PBEsol": 1.71, "RPBE": 1.52}, "log10 of its share of the sites at 400 °C": {"r²SCAN": -12.7, "PBEsol": -11.7, "RPBE": -10.2}}, "0.2 at.% more Al": {"effective formation energy, eV": {"r²SCAN": 3.73, "PBEsol": 3.44, "RPBE": 3.07}, "log10 of its share of the sites at 400 °C": {"r²SCAN": -22.6, "PBEsol": -20.4, "RPBE": -17.6}}, "0.2 at.% more Ta": {"effective formation energy, eV": {"r²SCAN": 0.44, "PBEsol": 0.42, "RPBE": 0.36}, "log10 of its share of the sites at 400 °C": {"r²SCAN": -5.2, "PBEsol": -5.1, "RPBE": -4.6}}, "r²SCAN relaxation volume": 7.0, "in r²SCAN": {"parts": [{"part": "Ta on Al's site", "site's multiplicity and symmetry": "4, -4m2", "neighbours": {"Al": "4 at 2.76, 4 at 2.84", "Ta": "4 at 2.84"}, "Bader charge": -0.34, "Bader volume": 19.5}]}}, {"defect": "Al interstitial", "stoichiometric": {"effective formation energy, eV": {"r²SCAN": 4.12, "PBEsol": 4.09, "RPBE": 3.93}, "log10 of its share of the sites at 400 °C": {"r²SCAN": -29.0, "PBEsol": -28.8, "RPBE": -27.6}}, "0.2 at.% more Al": {"effective formation energy, eV": {"r²SCAN": 3.65, "PBEsol": 3.66, "RPBE": 3.54}, "log10 of its share of the sites at 400 °C": {"r²SCAN": -26.5, "PBEsol": -26.6, "RPBE": -25.7}}, "0.2 at.% more Ta": {"effective formation energy, eV": {"r²SCAN": 4.47, "PBEsol": 4.41, "RPBE": 4.22}, "log10 of its share of the sites at 400 °C": {"r²SCAN": -30.9, "PBEsol": -30.4, "RPBE": -29.0}}, "r²SCAN relaxation volume": 18.8, "in r²SCAN": {"parts": [{"part": "Al interstitial", "neighbours": {"Al": "1 at 2.30, 4 at 2.40", "Ta": "4 at 2.87"}}], "dumbbell": "Al and Al share Al's site, 2.30 Å apart along about ⟨001⟩.", "other atoms far off any site, with that distance": [["Al", 1.15]]}, "structure": {"elements, in order": "Al82Ta27", "positions": [[-3.8485, 7.6569, -4.2147], [-4.0552, -1.9185, -6.268], [0.014, 7.6569, -4.214], [1.9474, 7.6317, -6.3753], [0.2203, -1.918, -6.2675], [-7.6705, 7.6587, -4.2436], [-5.7823, 7.6315, -6.3755], [-7.6703, -1.9178, -6.3792], [-5.7412, 9.5882, -0.0088], [-3.8315, 9.5883, -2.1295], [-5.752, 0.001, -2.1261], [-3.8483, 0.0129, -4.215], [-1.9172, 0.2205, -6.2679], [-3.8736, 1.9471, -6.3756], [-1.9183, 9.5889, -0.0074], [-0.0041, 9.5884, -2.1295], [-1.918, -0.0035, -2.1293], [0.0132, 0.0134, -4.2143], [1.9472, 0.0383, -6.3755], [0.0387, 1.9472, -6.3755], [-9.6002, 9.5883, -0.0087], [-7.6705, 9.5882, -2.1262], [-9.5893, 0.0011, -2.1259], [-7.6701, 0.0117, -4.2432], [-5.7822, 0.0381, -6.3757], [-7.6702, 1.9333, -6.381], [-1.9178, 5.7413, -8.5038], [0.0386, 5.7231, -10.6329], [-1.9176, -4.0558, -10.7408], [-5.7401, 1.9047, -0.0375], [-3.8365, 1.9167, -2.126], [-5.7569, 3.8353, -2.1226], [-3.847, 3.8354, -4.2428], [-1.9175, 3.8349, -6.3792], [-3.8738, 5.723, -6.3753], [1.9079, 5.7627, -8.504], [3.8349, 5.7367, -10.6275], [1.9471, -3.8738, -10.6329], [-1.9179, 1.9058, -0.0091], [0.0009, 1.9166, -2.1261], [-1.9179, 3.8353, -2.1261], [0.012, 3.8349, -4.2432], [1.9341, 3.8348, -6.3809], [0.039, 5.723, -6.3753], [-5.7428, 5.7627, -8.5043], [-3.8742, 5.7235, -10.6332], [-5.7829, -3.8738, -10.6332], [-9.6017, 1.9045, -0.0376], [-7.6705, 1.9216, -2.1227], [-9.5843, 3.8351, -2.1227], [-7.6702, 3.8347, -4.2449], [-5.7689, 3.8349, -6.3809], [-7.6703, 5.7364, -6.381], [-1.9179, -1.9181, -9.6542], [0.2201, -1.9174, -10.7407], [-1.9183, 0.2197, -10.7414], [-5.7395, 5.7666, -0.0372], [-3.8364, 5.754, -2.1259], [-5.7519, 7.6695, -2.1261], [1.9291, -1.9178, -8.5041], [3.835, -1.9176, -10.6295], [1.9472, 0.0387, -10.633], [-1.918, 5.7648, -0.0092], [0.0011, 5.7541, -2.1261], [-1.9179, 7.6744, -2.1296], [-5.7645, -1.9174, -8.5046], [-4.056, -1.9174, -10.7416], [-5.7828, 0.0388, -10.6335], [-9.6022, 5.767, -0.0382], [-7.6706, 5.7492, -2.1228], [-9.5894, 7.6696, -2.126], [-1.9177, 1.9288, -8.5063], [0.0382, 1.9472, -10.6332], [-1.9179, 3.8354, -10.6295], [1.9075, 1.9076, -8.5044], [3.835, 1.9339, -10.6277], [1.9336, 3.8354, -10.6275], [-5.7426, 1.9072, -8.5045], [-3.8744, 1.9473, -10.6335], [-5.7691, 3.8355, -10.6276], [-1.9176, 9.5882, -7.3547], [-1.9169, 7.4499, -6.2674], [-3.7749, -3.7747, -8.5044], [-0.0606, -3.775, -8.5041], [3.8354, -3.8423, -8.5043], [-5.774, -1.9179, -4.2338], [-3.7748, -0.061, -8.5047], [-1.9172, -1.9181, -4.2962], [-0.0607, -0.0609, -8.5043], [1.9392, -1.9175, -4.2336], [3.8352, 0.0069, -8.5045], [-7.6707, -0.0213, -0.0184], [-5.7599, 1.9248, -4.2479], [-3.8421, 3.8351, -8.5042], [-3.8285, -0.007, -0.0042], [-1.9177, 1.939, -4.2338], [0.0068, 3.8353, -8.5041], [-0.0078, -0.0073, -0.0042], [1.9254, 1.9249, -4.2477], [3.8355, 3.8349, -8.5042], [-7.6711, 3.836, 0.0438], [-5.7604, 5.7451, -4.2477], [-3.8142, 3.8354, -0.0181], [-1.9173, 5.7313, -4.2336], [-0.0219, 3.8354, -0.0186], [1.9257, 5.7449, -4.2477], [-7.6709, 7.6921, -0.0185], [-3.8279, 7.6784, -0.0043], [-0.0084, 7.6788, -0.0045]]}}, {"defect": "Ta on Al's site and Al interstitial, which the Ta interstitial can turn into", "stoichiometric": {"effective formation energy, eV": {"r²SCAN": 5.46, "PBEsol": 5.27, "RPBE": 4.98}, "log10 of its share of the sites at 400 °C": {"r²SCAN": -37.6, "PBEsol": -36.2, "RPBE": -34.0}}, "0.2 at.% more Al": {"effective formation energy, eV": {"r²SCAN": 6.87, "PBEsol": 6.56, "RPBE": 6.14}, "log10 of its share of the sites at 400 °C": {"r²SCAN": -45.0, "PBEsol": -42.7, "RPBE": -39.5}}, "0.2 at.% more Ta": {"effective formation energy, eV": {"r²SCAN": 4.4, "PBEsol": 4.3, "RPBE": 4.11}, "log10 of its share of the sites at 400 °C": {"r²SCAN": -32.0, "PBEsol": -31.3, "RPBE": -29.8}}, "r²SCAN relaxation volume": 24.9, "in r²SCAN": {"parts": [{"part": "Ta on Al's site", "site's multiplicity and symmetry": "2, 4/mmm", "neighbours": {"Ta": "4 at 2.78", "Al": "2 at 2.82, 2 at 2.86, 4 at 2.87"}}, {"part": "Al interstitial", "neighbours": {"Al": "1 at 2.30, 4 at 2.40", "Ta": "2 at 2.85, 2 at 2.86"}}], "dumbbell": "Al and Al share Al's site, 2.30 Å apart along about ⟨001⟩.", "the parts' distances from each other, from an antisite's lattice site": [4.02], "other atoms far off any site, with that distance": [["Al", 1.15]]}, "structure": {"elements, in order": "Al81Ta28", "positions": [[-1.8787, 7.6379, -6.3582], [-3.8353, -2.1258, -6.4814], [-0.0283, 7.6822, -4.2523], [1.9177, 7.658, -6.3683], [0.029, -1.9472, -6.3769], [-7.6426, 7.6821, -4.252], [-5.7919, 7.6379, -6.3581], [-7.6995, -1.9473, -6.3768], [-5.7651, 9.5761, 0.0227], [-3.8354, 9.3797, -2.0229], [-5.9754, 0.012, -2.0109], [-3.8355, 0.02, -5.4014], [-1.6954, 0.0121, -6.4933], [-3.8353, 2.1487, -6.4894], [-1.9055, 9.5763, 0.0229], [0.029, 9.5585, -2.1275], [-1.6951, 0.012, -2.011], [0.0237, 0.0184, -4.2526], [1.9177, 0.0019, -6.384], [0.0389, 1.956, -6.3916], [-9.5882, 9.5788, 0.0049], [-7.6996, 9.5584, -2.1275], [-9.5883, 0.0019, -2.1203], [-7.6944, 0.0184, -4.252], [-5.9754, 0.012, -6.4934], [-7.7094, 1.9561, -6.3916], [-1.9034, 5.7502, -8.4991], [0.0035, 5.754, -10.633], [-1.9179, -3.8339, -10.6198], [-5.7687, 1.9342, 0.0411], [-3.8353, 2.1489, -2.015], [-5.8064, 3.8541, -2.1171], [-3.8353, 3.8516, -4.2525], [-1.8643, 3.8541, -6.3873], [-3.8353, 5.7307, -6.3632], [1.9177, 5.7546, -8.5106], [3.8317, 5.7542, -10.6331], [1.9177, -3.8371, -10.6296], [-1.9018, 1.9343, 0.0407], [0.0389, 1.9561, -2.1127], [-1.8642, 3.8542, -2.117], [0.0111, 3.8102, -4.2524], [1.9177, 3.8483, -6.3848], [0.0234, 5.7479, -6.3767], [-5.7671, 5.7503, -8.4994], [-3.8352, 5.7533, -10.6237], [-5.7526, -3.8338, -10.6199], [-9.5881, 1.9287, 0.0203], [-7.7095, 1.956, -2.1127], [-9.5882, 3.8482, -2.1196], [-7.6818, 3.8103, -4.2523], [-5.8064, 3.8542, -6.3873], [-7.694, 5.748, -6.3766], [-1.9055, -1.9295, -8.5272], [-0.0032, -1.9171, -10.6269], [-1.9212, 0.0013, -10.6278], [-5.7671, 5.7502, -0.005], [-3.8353, 5.7306, -2.1412], [-5.7919, 7.6377, -2.1462], [1.9176, -1.9269, -8.5094], [3.8384, -1.9172, -10.6269], [1.9176, 0.0005, -10.6372], [-1.9034, 5.7502, -0.005], [0.0234, 5.7478, -2.1277], [-1.8787, 7.6378, -2.1461], [-5.765, -1.9294, -8.5273], [-3.8352, -1.9133, -10.617], [-5.7494, 0.0013, -10.6278], [-9.5881, 5.7545, 0.0063], [-7.6941, 5.7478, -2.1276], [-9.5882, 7.6579, -2.136], [-1.9018, 1.9343, -8.5452], [0.0003, 1.9191, -10.641], [-1.9145, 3.8357, -10.634], [1.9176, 1.9288, -8.5245], [3.8349, 1.9191, -10.641], [1.9176, 3.8395, -10.6439], [-5.7687, 1.9343, -8.5455], [-3.8352, 1.9159, -10.6313], [-5.7561, 3.8358, -10.634], [-3.8352, 11.5258, -3.1023], [-3.8352, -3.8603, -8.5129], [0.0049, -3.8413, -8.5021], [3.8304, -3.8413, -8.502], [-5.7127, -1.7926, -4.2521], [-3.8352, 0.0059, -8.4613], [-1.958, -1.7923, -4.2521], [0.0236, 0.0048, -8.5326], [1.9175, -1.9259, -4.2522], [3.8116, 0.0048, -8.5326], [-7.6941, 0.0047, 0.0283], [-5.6954, 1.8697, -4.2521], [-3.8353, 3.8579, -8.525], [-3.8352, 0.0058, -0.043], [-1.9754, 1.8696, -4.2521], [0.0141, 3.8395, -8.5235], [0.0236, 0.0048, 0.0284], [1.9175, 1.9245, -4.2521], [3.8212, 3.8395, -8.5234], [-7.6846, 3.8394, 0.0191], [-5.8046, 5.6966, -4.2522], [-3.8353, 3.8579, 0.0207], [-1.8661, 5.6964, -4.2522], [0.0141, 3.8394, 0.0192], [1.9175, 5.7553, -4.2522], [-7.6755, 7.6643, -0.0022], [-3.8352, 7.6454, 0.0087], [0.0049, 7.6644, -0.0023], [-3.835, 7.6544, -4.2521]]}}, {"defect": "Ta on Al's site and Al interstitial, which the Ta interstitial can turn into", "stoichiometric": {"effective formation energy, eV": {"r²SCAN": 6.1, "PBEsol": 5.84, "RPBE": 5.48}, "log10 of its share of the sites at 400 °C": {"r²SCAN": -41.3, "PBEsol": -39.4, "RPBE": -36.7}}, "0.2 at.% more Al": {"effective formation energy, eV": {"r²SCAN": 7.5, "PBEsol": 7.13, "RPBE": 6.64}, "log10 of its share of the sites at 400 °C": {"r²SCAN": -48.7, "PBEsol": -45.9, "RPBE": -42.2}}, "0.2 at.% more Ta": {"effective formation energy, eV": {"r²SCAN": 5.04, "PBEsol": 4.87, "RPBE": 4.61}, "log10 of its share of the sites at 400 °C": {"r²SCAN": -35.7, "PBEsol": -34.4, "RPBE": -32.5}}, "r²SCAN relaxation volume": 27.2, "in r²SCAN": {"parts": [{"part": "Ta on Al's site", "site's multiplicity and symmetry": "4, -4m2", "neighbours": {"Al": "1 at 2.47, 2 at 2.70, 2 at 2.76, 1 at 2.83, 2 at 2.93", "Ta": "1 at 2.71, 1 at 2.82, 2 at 2.97"}}, {"part": "Al interstitial", "neighbours": {"Al": "1 at 2.28, 4 at 2.39", "Ta": "4 at 2.90"}}], "dumbbell": "Al and Al share Al's site, 2.28 Å apart along about ⟨001⟩.", "the parts' distances from each other, from an antisite's lattice site": [3.87], "other atoms far off any site, with that distance": [["Al", 1.05]]}}, {"defect": "Ta interstitial", "stoichiometric": {"effective formation energy, eV": {"r²SCAN": 7.23, "PBEsol": 6.8, "RPBE": 6.42}, "log10 of its share of the sites at 400 °C": {"r²SCAN": -49.3, "PBEsol": -46.0, "RPBE": -43.2}}, "0.2 at.% more Al": {"effective formation energy, eV": {"r²SCAN": 8.64, "PBEsol": 8.09, "RPBE": 7.58}, "log10 of its share of the sites at 400 °C": {"r²SCAN": -56.7, "PBEsol": -52.6, "RPBE": -48.8}}, "0.2 at.% more Ta": {"effective formation energy, eV": {"r²SCAN": 6.18, "PBEsol": 5.83, "RPBE": 5.55}, "log10 of its share of the sites at 400 °C": {"r²SCAN": -43.7, "PBEsol": -41.1, "RPBE": -39.0}}, "r²SCAN relaxation volume": 31.1, "in r²SCAN": {"parts": [{"part": "Ta interstitial", "neighbours": {"Al": "1 at 2.42, 4 at 2.44", "Ta": "1 at 2.74, 4 at 2.95"}}], "dumbbell": "Ta and Al share Al's site, 2.42 Å apart along about ⟨001⟩.", "other atoms far off any site, with that distance": [["Al", 1.06]]}}], "run_times": ["r²SCAN relaxation of the crystal, and its stresses in each functional, in our DFT code (4 atoms): 84 s on 16 vCPUs (AMD EPYC).", "r²SCAN relaxation in our DFT code, 10 runs (107 to 109 atoms): 21 to 86 s each on 16 vCPUs (AMD EPYC).", "r²SCAN single point, with a search for lower electronic states, in our DFT code, 7 runs (107 to 109 atoms): 244 to 368 s each on 16 vCPUs (AMD EPYC, Intel Xeon).", "PBEsol single point, with a search for lower electronic states, in our DFT code, 7 runs (107 to 109 atoms): 162 to 234 s each on 16 vCPUs (AMD EPYC, Intel Xeon).", "RPBE single point, with a search for lower electronic states, in our DFT code, 7 runs (107 to 109 atoms): 162 to 215 s each on 16 vCPUs (AMD EPYC).", "r²SCAN vibrations in our DFT code, 8 runs (107 to 109 atoms): 13 to 328 s each on one H200.", "search for forms on a learned potential, 6 runs (107 to 109 atoms): 30 to 183 s each on 16 vCPUs (AMD EPYC, Intel Xeon).", "r²SCAN single points on proposed structures in our DFT code, 6 runs (107 to 109 atoms): 32 to 112 s each on 16 vCPUs (AMD EPYC).", "r²SCAN single point, with a search for lower electronic states, in our DFT code, 3 runs (107 to 108 atoms): 16 to 24 s each on one H200.", "PBEsol single point, with a search for lower electronic states, in our DFT code, 3 runs (107 to 108 atoms): 12 to 15 s each on one H200.", "RPBE single point, with a search for lower electronic states, in our DFT code, 3 runs (107 to 108 atoms): 12 to 21 s each on one H200."]}